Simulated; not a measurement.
{"material": "amorphous Si₁₇Ge₁₀Se₇₃", "family": "chalcogenide glasses", "design": {"Ge": 10, "As": 0, "Sb": 0, "Si": 17, "Ga": 0, "chalcogens": {"Se": 100}}, "nominal_atomic_percent": {"Si": 17, "Ge": 10, "Se": 73.0}, "method": "One small cell of this glass, which a learned potential quenched from the melt. r²SCAN-D3 in the DFT code relaxed the atoms without spin, in a cell whose volume the potential had set, and HSE06 was run on the result. A gap lies between a cell's highest filled and lowest empty levels at Γ. The gap without tail states leaves about four orbitals per hundred atoms out of each band. The formation energy is from the elements' crystals, with no correction. The quench is many orders of magnitude faster than any real melt's, and the glass has no hydrogen or pores, so a deposited film may be denser or lighter. This composition may crystallise or unmix when it is really melted. In tests r²SCAN-D3 lowered the potential's resting cells by 20 to 75 meV/atom, so the potential's structures are approximate.", "check_against_measurements": "None of these values has been checked against measurements.", "atoms_in_the_cell": {"Ge": 8, "Se": 59, "Si": 14}, "shows_crystalline_order": false, "formation_energy_ev_per_atom": -0.223, "r2scan_gap_ev": 0.801, "r2scan_gap_without_tail_states_ev": 1.585, "hse06_gap_ev": 1.392, "hse06_gap_without_tail_states_ev": 2.162, "relaxation": {"converged": true, "steps": 26, "energy_change_ev": -2.98, "largest_force_left_ev_per_angstrom": 0.041}, "structure_from_the_learned_potential": {"cubic_cell_side_angstrom": 13.978, "positions_angstrom": {"Ge": [[7.4, 10.413, 9.758], [7.542, 7.938, 3.938], [5.89, 7.747, 0.865], [13.286, 3.466, 9.917], [1.644, 2.323, 3.893], [5.355, 7.617, 11.415], [2.016, 5.667, 4.448], [12.488, 9.546, 10.775]], "Se": [[8.421, 11.766, 8.061], [2.762, 11.35, 0.811], [13.627, 5.518, 4.322], [0.775, 13.004, 3.839], [11.848, 3.135, 8.019], [8.843, 11.044, 1.175], [2.077, 7.064, 11.772], [10.458, 13.735, 2.99], [1.972, 0.047, 8.457], [1.687, 13.375, 0.276], [7.846, 13.162, 12.214], [11.441, 11.374, 9.691], [0.15, 2.669, 2.033], [1.506, 6.257, 1.128], [3.376, 7.273, 9.92], [3.251, 0.973, 11.724], [3.995, 8.165, 13.451], [2.768, 0.239, 3.719], [2.409, 7.47, 2.973], [2.565, 5.864, 6.735], [0.678, 2.505, 6.063], [13.56, 1.39, 11.026], [9.061, 0.823, 1.41], [9.079, 9.103, 5.559], [2.403, 10.517, 7.295], [9.161, 5.088, 11.068], [4.398, 2.643, 6.931], [13.397, 12.243, 8.694], [5.134, 13.188, 6.924], [10.449, 5.409, 5.385], [13.879, 8.603, 9.119], [7.352, 12.287, 4.519], [12.304, 3.827, 13.309], [5.063, 11.011, 10.095], [4.793, 11.747, 13.713], [5.745, 13.242, 1.291], [5.643, 9.63, 6.616], [8.237, 4.068, 7.698], [8.301, 3.977, 0.269], [5.61, 5.187, 11.872], [7.801, 7.787, 13.351], [1.945, 10.95, 11.155], [1.831, 3.745, 9.452], [5.96, 9.225, 2.735], [7.644, 8.016, 9.334], [6.579, 6.484, 5.539], [11.925, 5.427, 1.013], [9.052, 6.794, 2.522], [8.544, 10.95, 11.789], [5.473, 5.617, 1.842], [7.715, 3.449, 3.848], [13.823, 13.134, 1.685], [12.837, 5.193, 11.475], [11.065, 6.843, 8.54], [13.951, 10.447, 12.429], [10.755, 8.318, 11.879], [5.124, 1.143, 10.243], [10.714, 10.429, 4.333], [3.346, 3.895, 3.623]], "Si": [[1.006, 10.596, 9.095], [7.662, 5.566, 12.706], [7.571, 10.775, 6.22], [8.229, 4.893, 5.566], [9.605, 7.179, 10.256], [7.639, 5.036, 2.171], [2.342, 3.616, 7.153], [4.11, 0.775, 8.224], [1.664, 1.497, 10.176], [9.243, 11.814, 3.306], [7.909, 13.019, 0.538], [4.518, 11.19, 7.887], [10.388, 4.859, 7.604], [13.86, 4.951, 2.146]]}}, "structure_relaxed_by_dft": {"cubic_cell_side_angstrom": 13.978, "positions_angstrom": {"Ge": [[7.823, 10.4, 9.645], [7.403, 7.913, 3.85], [5.646, 7.556, 0.728], [13.003, 3.513, 9.945], [1.545, 2.043, 4.05], [5.509, 7.557, 11.141], [1.926, 5.545, 4.366], [12.643, 9.755, 10.618]], "Se": [[8.882, 11.538, 7.862], [2.681, 11.335, 0.734], [13.524, 5.394, 4.289], [0.169, 12.891, 4.338], [11.344, 2.971, 8.354], [9.279, 11.182, 1.431], [2.535, 6.828, 11.995], [10.554, 0.454, 2.606], [2.027, 0.18, 8.598], [1.289, 13.317, 0.744], [7.813, 12.976, 12.327], [11.887, 11.844, 9.743], [13.93, 2.251, 2.292], [1.501, 5.5, 1.115], [3.342, 7.33, 9.868], [3.127, 1.687, 11.871], [3.708, 8.36, 13.442], [2.365, 13.835, 4.125], [2.218, 7.151, 2.638], [2.327, 5.936, 6.683], [0.519, 2.466, 6.197], [13.416, 1.36, 10.932], [8.451, 0.832, 1.611], [9.065, 9.218, 4.923], [2.695, 10.737, 7.316], [9.496, 5.208, 11.286], [4.318, 3.008, 7.529], [13.396, 12.015, 7.923], [5.399, 13.552, 7.204], [10.263, 5.321, 5.3], [0.114, 8.699, 9.068], [8.036, 12.816, 4.644], [12.416, 3.484, 13.341], [5.485, 10.869, 9.976], [4.575, 11.995, 13.584], [5.774, 13.1, 1.375], [5.758, 10.125, 6.198], [8.031, 4.146, 7.654], [8.241, 3.877, 0.181], [5.751, 5.123, 11.557], [7.677, 7.69, 13.396], [1.529, 11.604, 11.063], [1.423, 3.896, 9.376], [5.865, 9.145, 2.501], [7.834, 7.986, 9.303], [6.427, 6.519, 5.522], [11.668, 4.83, 1.116], [8.867, 6.588, 2.533], [8.99, 11.017, 11.662], [5.282, 5.444, 1.735], [7.472, 3.332, 3.825], [13.589, 12.395, 1.979], [13.093, 5.104, 11.693], [11.192, 6.692, 8.45], [0.163, 10.196, 12.407], [10.949, 8.458, 11.688], [5.007, 0.882, 10.648], [11.638, 11.376, 4.363], [3.272, 3.644, 3.872]], "Si": [[1.064, 10.784, 8.945], [7.651, 5.522, 12.641], [7.894, 10.927, 5.888], [8.014, 4.884, 5.453], [9.804, 7.153, 10.185], [7.443, 4.853, 2.085], [2.164, 3.685, 7.12], [4.165, 0.933, 8.528], [1.572, 1.653, 10.231], [9.958, 12.359, 3.356], [7.914, 12.806, 0.66], [4.846, 11.401, 7.85], [10.214, 4.82, 7.526], [13.663, 4.529, 2.22]]}}, "run_times": ["a learned potential's quench at 0.5 K/ps in LAMMPS, 4 melts to a run, 4 runs (400 atoms): 4,267 to 4,339 s each on 4 vCPUs (AMD EPYC).", "a learned potential's quench of 6 small cells in LAMMPS (81 atoms): 196 s on 4 vCPUs (AMD EPYC).", "r²SCAN-D3 relaxation, 6 runs (78 to 81 atoms): 252 to 1,234 s each on 16 vCPUs (AMD EPYC, Intel Xeon).", "r²SCAN-D3 single point, 6 runs (78 to 81 atoms): 9 to 31 s each on 16 vCPUs (AMD EPYC, Intel Xeon).", "HSE06 single point, 6 runs (78 to 81 atoms): 28 to 78 s each on 16 vCPUs (AMD EPYC, Intel Xeon)."]}